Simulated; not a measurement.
{"property": "cleavage", "host": "ZnO", "host_structure": "wurtzite", "plane": "(1 0 -1 0)", "series": ["The cleavage of wurtzite ZnO", "The cleavage of wurtzite crystals on (1 0 -1 0)"], "definition": "The work of separation is the energy to part the crystal at a cut, per unit area, and so is the sum of the two new faces' energies. The rigid one moves the two sides apart with no atom relaxed, and the traction is its slope with the opening. The cut is the one with the lowest relaxed work that was found in the plane's own cell, and the lowest work also counts any wider cell that was searched. Griffith's toughness is the stress intensity at which a sharp mode-I crack on this plane releases the lowest work, by anisotropic elasticity in plane strain. It is given as a range over the directions of the crack's front. It leaves out lattice trapping and plastic flow, so a ductile metal's real toughness is far higher. The z axis is the plane's normal, so a slab's upper face is (1 0 -1 0).", "method": "r²SCAN in VASP 6.6.1 (a patched build), on 28 atoms that are 19.6 Å thick, in a cell of 3.24 × 5.22 Å, with about 12.5 Å of vacuum once they're apart. The learned potential PET-MAD ranked 12 cuts of the plane's own cell, and searched the lowest for other forms, in 54 relaxations from shakes and bursts of heat. It searched 3 doubled cells likewise, for reconstructions and stepped cuts, in 3368 more. r²SCAN then relaxed the starts that are listed, and every value and structure here is DFT's. No atom was added or removed, and a reconstruction of a longer period would be missed. Forms in which N or O pairs as in a molecule were left out, where there was any other. Proposed forms in which a layer peels off were left out, since in a metastable crystal they begin another phase. So were clean faces on which the search's heat or hard shakes had put an atom on another element's site, or sunk one metal below another, which takes diffusion. The slab's middle, with 8 of its atoms, was held as in the crystal. The rest was relaxed on 32 k-points, and the energy is on 72 k-points, with Gaussian smearing of 0.1 eV and, where its faces differ, a dipole correction. A relaxation had that only if the slab has a gap and its two vacuum levels differ by over 1 eV. The closed cell has the same points in the plane, and its cut was opened by lengthening its third vector, with fewer points along that as it opens. All values are from plane waves to 600 eV and the PAW datasets Zn_GW and O_GW_new. Stresses were corrected for the basis's Pulay stress. Moments, parallel on each face, were tried on the atoms that lose bonds, in the rigid cut and in any low slab with a gap under 0.6 eV. A magnetic state is given if it's over 4 meV lower, so where moments are just setting in, a traction can be too high by a few per cent of the peak. PBEsol and r²SCAN+rVV10 repeated the key energies, and the traction at r²SCAN's peak, as single points on its structures, strained to their own lattices, but for r²SCAN+rVV10, which is on r²SCAN's. HSE06 repeated the relaxed work on the unstrained structures and 15 k-points, with r²SCAN's change to the finer mesh added. The other functionals had the starting moments of r²SCAN's magnetic states, and tried no others. Bader's charges are from critic2. Neighbours are listed out to 2.41 Å, or to 1.22 times the nearest one's distance if that is more, and gaps are those on the k-mesh. There is no spin–orbit coupling, zero-point motion or temperature.", "known_errors": "On the cases calculated so far, the main method missed its check against published measurements, most of them taken from abstracts or at second hand: Griffith's toughness was off by 31% (0.18 MPa√m) at the median of 37 measured planes of brittle crystals, and too low in 25, and the order was right in 92% of the pairs whose measurements differ by over 30%. The plane of lowest toughness was one that is seen to cleave most readily in 36 of 47 crystals. In a sample of planes, a finer k-mesh or a thicker slab moved the work by under 1%, but by 3% where a face reconstructs deeply. Single points in a second code, our DFT code, on the same structures gave most works within 2%, and all within about 4%. With dispersion a slab still attracts its images: twice the vacuum raised such functionals' works by up to 0.013 J/m², which is 3% of a layered crystal's. A harder search of the wider cells was then added wherever a wider form competes, except in metallic elements, but such a plane may have a still lower one. The traction is that of the cut of the lowest rigid work, and on the learned potential another cut's peak is over 10% lower in 4% of planes.", "rigid_work_of_separation_J_per_m2": {"r2SCAN": 2.92, "PBEsol": 2.72, "r2SCAN+rVV10": 3.28}, "relaxed_work_of_separation_J_per_m2": {"r2SCAN": 2.21, "PBEsol": 1.988, "r2SCAN+rVV10": 2.55, "HSE06": 1.996}, "agreement_on_the_lowest_work": "The methods span 0.562 J/m², or 26% of their mean size.", "peak_traction_GPa": {"r2SCAN": 23.3, "PBEsol": 22.8, "r2SCAN+rVV10": 24.6}, "agreement_on_the_traction": "The methods span 1.8 GPa, or 8% of their mean size.", "opening_at_the_peak_r2SCAN_ang": 0.45, "Griffith_toughness_r2SCAN_MPa_sqrt_m": [0.54, 0.56], "stiffness_along_the_normal_r2SCAN_GPa": 212, "cut": {"bonds_broken_in_the_cell": "2 Zn–O of 1.97 Å", "outermost_atoms": "1 Zn + 1 O on both faces", "gap_between_its_atomic_planes_ang": 1.87, "bonds_broken_per_nm2": 11.8, "rigid_work_per_broken_bond_r2SCAN_eV": 1.54}, "perfect_crystal_r2SCAN": {"space_group": "P6_3mc (186)", "conventional_cell_to_which_the_indices_refer": {"a_ang": 3.24, "c_ang": 5.217, "gamma": 120.0}, "gap_eV": 1.23, "atoms": [{"element": "Zn", "neighbours_ang": "4 O at 1.975", "bader_charge_e": 1.27}, {"element": "O", "neighbours_ang": "4 Zn at 1.975", "bader_charge_e": -1.27}]}, "rigid_opening_r2SCAN": {"columns": ["opening_ang", "energy_J_per_m2", "traction_GPa", "gap_eV"], "rows": ["0 | 0.0 | -0.02 | 1.23", "0.15 | 0.141 | 16.3 | 1.21", "0.3 | 0.44 | 22.3 | 1.17", "0.45 | 0.791 | 23.3 | 1.13", "0.6 | 1.133 | 21.9 | 1.08", "0.8 | 1.538 | 18.6 | 1.01", "1.05 | 1.936 | 13.7 | 0.92", "1.4 | 2.324 | 8.62 | 0.83", "1.9 | 2.634 | 4.08 | 0.76", "2.6 | 2.821 | 1.49 | 0.76", "3.6 | 2.898 | 0.4 | 0.81", "apart | 2.918 | – | 0.87"]}, "starts_on_the_coarser_mesh_r2SCAN": [{"start": "the rigid cut", "work_J_per_m2": 2.21, "ended": "as the one given"}, {"start": "a shake of the best", "work_J_per_m2": 2.21}], "relaxed_slab_r2SCAN": {"slab_gap_eV": 1.11, "ionisation_energy_of_the_highest_filled_level_which_may_be_a_surface_state_eV": 5.89, "outermost_atoms_of_either_face": [{"element": "O", "depth_ang": 0.0, "moved_outwards_ang": -0.02, "moved_sideways_ang": 0.05, "neighbours_ang": "1 Zn at 1.845, 2 Zn at 1.911", "bader_charge_e": -1.22}, {"element": "Zn", "depth_ang": 0.32, "moved_outwards_ang": -0.34, "moved_sideways_ang": 0.21, "neighbours_ang": "1 O at 1.845, 2 O at 1.917", "bader_charge_e": 1.22}, {"element": "Zn", "depth_ang": 0.81, "moved_outwards_ang": 0.1, "moved_sideways_ang": 0.02, "neighbours_ang": "2 O at 1.911, 1 O at 1.977, 1 O at 2.060", "bader_charge_e": 1.27}, {"element": "O", "depth_ang": 0.93, "moved_outwards_ang": -0.02, "moved_sideways_ang": 0.02, "neighbours_ang": "2 Zn at 1.917, 1 Zn at 1.977, 1 Zn at 2.023", "bader_charge_e": -1.25}], "structure": {"cell_ang": [[3.24, 0.0, 0.0], [0.0, 5.217, 0.0], [0.0, 0.0, 30.3]], "atoms_ang": ["Zn 0.000 -0.204 6.592", "O 0.000 -2.021 6.271", "Zn 1.620 -2.626 7.085", "O 1.620 -4.599 7.205", "Zn 1.620 -0.023 9.124", "O 1.620 -1.988 9.044", "Zn 3.240 -2.597 9.969", "O 3.240 -4.584 10.005", "Zn 3.240 -0.002 11.877", "O 3.240 -1.980 11.858", "Zn 4.860 -2.601 12.797", "O 4.860 -4.583 12.797", "Zn 4.860 0.008 14.668", "O 4.860 -1.974 14.668", "Zn 6.480 -2.601 15.603", "O 6.480 -4.583 15.603", "Zn 6.480 0.008 17.474", "O 6.480 -1.974 17.474", "Zn 8.100 -2.610 18.393", "O 8.100 -4.588 18.413", "Zn 8.100 0.011 20.302", "O 8.100 -1.976 20.266", "Zn 9.720 -2.632 21.147", "O 9.720 -4.596 21.227", "Zn 9.720 -0.018 23.186", "O 9.720 -1.991 23.066", "Zn 11.340 -2.813 23.679", "O 11.340 -4.630 24.000"]}}, "run_times": ["r²SCAN relaxation of the crystal, in VASP (4 atoms): 609 s on 16 vCPUs (AMD EPYC).", "a search of cuts and their faces on the learned potential PET-MAD (28 atoms): 136 s on 16 vCPUs (AMD EPYC).", "r²SCAN relaxation of a slab, in VASP (28 atoms): 3,386 s on 16 vCPUs (AMD EPYC).", "r²SCAN relaxation of a slab, from a shake, in VASP (28 atoms): 6,627 s on 16 vCPUs (AMD EPYC).", "r²SCAN single point of the closed cell, in VASP, 2 runs (28 atoms): 211 to 770 s each on 16 vCPUs (AMD EPYC, Intel Xeon).", "r²SCAN single point of a slab, in VASP, 3 runs (28 atoms): 397 to 5,384 s each on 16 vCPUs (AMD EPYC).", "r²SCAN single point of a partly opened cut, in VASP, 10 runs (28 atoms): 758 to 1,721 s each on 16 vCPUs (AMD EPYC, Intel Xeon).", "PBEsol relaxation of the crystal, in VASP (4 atoms): 155 s on 16 vCPUs (AMD EPYC).", "PBEsol single point of the closed cell, in VASP (28 atoms): 478 s on 16 vCPUs (AMD EPYC).", "PBEsol single point of a slab, in VASP, 2 runs (28 atoms): 724 to 906 s each on 16 vCPUs (AMD EPYC).", "PBEsol single point of a partly opened cut, in VASP (28 atoms): 609 s on 16 vCPUs (Intel Xeon).", "r²SCAN+rVV10 single point of the closed cell, in VASP (28 atoms): 1,014 s on 16 vCPUs (AMD EPYC).", "r²SCAN+rVV10 single point of a slab, in VASP, 2 runs (28 atoms): 1,454 to 1,713 s each on 16 vCPUs (AMD EPYC).", "r²SCAN+rVV10 single point of a partly opened cut, in VASP (28 atoms): 1,014 s on 16 vCPUs (AMD EPYC).", "HSE06 single point of the closed cell, in VASP (28 atoms): 3,111 s on 32 vCPUs (AMD EPYC).", "HSE06 single point of a slab, in VASP (28 atoms): 3,333 s on 32 vCPUs (Intel Xeon).", "a search of faces in a wider cell on the learned potential PET-MAD, 6 runs (56 atoms): 800 to 4,895 s each on 16 vCPUs (AMD EPYC, Intel Xeon).", "r²SCAN phonons and stiffness of the unstrained crystal, in VASP (32 atoms): 4,024 s on 32 vCPUs (AMD EPYC)."]}